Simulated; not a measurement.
{"material": "Im-3m Li(110) on P3₂21 SiO₂(01-11)", "family": "metals on semiconductors and insulators", "design": {"substrate": "SiO2", "film": "Li", "fit": 1}, "method": "One abrupt interface between two stoichiometric slabs in vacuum, at 0 K, with the film strained to the substrate. Indices are on the axes of each space group's standard setting. Each crystal was relaxed beforehand in r²SCAN+rVV10 in VASP. The learned potential PET-MAD ranked its faces and endings, and with D3 chose the arrangement, and but for magnetic metals and some other magnets set the film's thinning and inner displacements and each slab's far face, which DFT holds as they are. r²SCAN+rVV10 in our DFT code (PAW, 480 eV, dipole correction) relaxed up to 6 Å on each side of the interface, and the same atoms of each slab alone, for up to three pairs of endings. The values are those of the pair with the highest work of separation less the cost of its two cuts, which is the potential's less what the bare slabs gain in DFT. That pair's bare substrate is then looked up in a table, made once beforehand, of the slabs that this library's calculations relaxed for the same cut of that face. The lowest in the same cell and on the same k-mesh is taken, unless one on another mesh, or in a smaller cell that tiles this one, is clearly lower. Any with more paired anions is passed over. The table's slab is run as it stands, in this cell and on this k-mesh, and here it's 1.14 J/m² lower than the search's own. So the work of separation, the substrate's bare levels and the dipole are that slab's. The bare film is the search's own, and may not be its lowest. The field that carries the joined cell's band edges to the interface is still fitted with the search's own slab. Band edges are those of the unstrained bulk crystals in HSE06, plus any spin–orbit shift, lined up by the atoms' potentials in each slab's middle, and followed to the interface along any field there.", "check_against_measurements": {"summary": "The barriers were compared with published measurements on 249 pairs, whatever face was measured and with a pair's two barriers related by its measured gap, and were 0.45 eV off for electrons and 0.53 for holes (root mean square), with the largest misses on wide gaps. Their differences between two substrates under one metal beat predicting none, though for electrons only narrowly without the gaps of over 5 eV, but those between two metals on one substrate didn't: they were 0.44 eV off against 0.38, though 70% of those measured at 0.2 eV or more had the right sign. The works were compared with those of 62 pairs, mostly from liquid drops on ceramics or glass and then raised by 28% (the median by which the solid metals' calculated surface energies exceed their liquids' measured surface tensions), and were 0.76 J/m² too high on average, most of all on nitrides, SiC and diamond, and their differences were worse than predicting none (1.04 against 0.54 J/m²). The dipole is unchecked. Where two metals' barriers were calculated to differ by 0.65 eV or more, the measured difference was typically a third of that, so a ranking of metals is the calculation's, and may not hold in real contacts. The 25 electron barriers that were calculated at 0.6 eV or less, with 1.5 eV or more for holes, were 0.5 eV too low on average. About a fifth of the library was added after this comparison: most of its magnets, ordered alloys and semimetals, every crystal of over 24 atoms, and those with Pr, Nd or a noble gas. Eleven electron barriers with those metals, seven of them Cr's, were then 0.77 eV off, or 0.43 without Cr on BN, which was 2.2 eV too low. Three more were stopped unfinished.", "properties": {"electron barrier": {"bar": "missed, with an error in a change of substrate of 0.63 eV, against a bar of 0.40 and 1.31 for predicting no change", "least_change_taken_as_resolved": "0.65 eV"}, "hole barrier": {"bar": "missed, with an error in a change of substrate of 0.80 eV, against a bar of 0.40 and 1.71 for predicting no change", "least_change_taken_as_resolved": "0.8 eV"}}, "failed": {"a barrier's change between two metals on one substrate": "an error of 0.44 eV, against a bar of 0.40 and 0.38 for predicting no change", "work of separation": "an error in a change of 1.04 J/m², against a bar of 0.45 and 0.54 for predicting no change"}}, "known_limit": "Against measurements of liquid metals on crystals with a gap, this method's works of separation did worse than predicting no change. They are those of ideal, clean faces, and can be many times the measured ones, above all on diamond, SiC and nitrides.", "warnings": ["Nothing tests how far the two crystals would react in time, or whether this interface could be grown. Other faces, endings or oxygen contents can give very different values."], "caution": "Some of these results are doubtful; see the notes after them.", "substrate": {"formula": "SiO2", "space_group": "P3_221", "lattice_lengths_A": [4.874, 4.874, 5.383], "face": "(01-11)", "cells_in_the_ending": 1, "outer_planes_before_relaxing": "O, SiO at 0.9 Å, SiO₂ at 1.3 Å, SiO at 1.7 Å", "on_the_relaxed_bare_face": "each element's outermost atom lies at a depth of 0.0 Å for O and 0.9 Å for Si", "hse06_gap_eV": 7.86, "r2scan_rvv10_gap_without_spin_orbit_coupling_eV": 6.59, "spin_orbit_coupling_included": false, "bare_ionisation_energy_eV": 9.22, "bare_electron_affinity_eV": 1.36}, "film": {"formula": "Li", "space_group": "Im-3m", "lattice_lengths_A": [3.474, 3.474, 3.474], "face": "(110)", "cells_in_the_ending": 1, "outer_planes_before_relaxing": "Li, Li at 2.5 Å", "note": "The lattice lengths are the unstrained crystal's, and the bare levels the strained film's.", "bare_work_function_eV": 3.33}, "fit": "8 cells of Li(110) on 2 of SiO₂(01-11), with [1-10] along [2-1-10], in 66.7 Å² and 148 atoms; the film is strained by −0.8% and −1.6% in the plane and +0.9% along its normal", "values": {"electron_barrier_eV": 1.81, "hole_barrier_eV": 6.06, "work_of_separation_J_per_m2": 1.89, "shortest_distance_across_A": 1.8, "interface_dipole_eV": 0.16}, "standard_errors": {}, "definitions": {"electron_barrier_eV": "The substrate's conduction edge less the Fermi level.", "hole_barrier_eV": "The Fermi level less the substrate's valence edge.", "work_of_separation_J_per_m2": "The energy to part the interface into two relaxed slabs, with the film still strained.", "shortest_distance_across_A": "The shortest distance between an atom of the substrate and one of the film.", "interface_dipole_eV": "How far joining raises the film's levels against the substrate's, from where a common vacuum level puts them."}, "search": ["the learned potential PET-MAD, with D3's dispersion, relaxed 32 placings, and has a work of separation of 3.17 J/m² for this one, against its own bare slabs", "SiO₂ ends, before relaxing and in one cell of its face, in O, SiO at 0.9 Å, SiO₂ at 1.3 Å, SiO at 1.7 Å"], "other_endings": [], "bonding": "shortest distance across 1.80 Å (Li–O, the film's atom first); contacts within 1.17 times their covalent radii and 0.7 Å of both atoms' shortest: Li–O 16.5 per nm² at 1.80–2.16 Å, Li–Si 3.0 per nm² at 2.55–2.71 Å", "structure": {"cell_A": [[4.874, 0.0, 0.0], [0.0, 13.681, 0.0], [0.0, 0.0, 43.2]], "symbols": "O Si O O Si O O Si O O Si O O Si O O Si O O Si O O Si O O Si O O Si O O Si O O Si O O Si O O Si O O Si O O Si O O Si O O Si O O Si O O Si O O Si O O Si O O Si O O Si O O Si O O Si O O Si O O Si O O Si O O Si O O Si O O Si O O Si O O Si O O Si O O Si O Li Li Li Li Li Li Li Li Li Li Li Li Li Li Li Li Li Li Li Li Li Li Li Li Li Li Li Li Li Li Li Li Li Li Li Li Li Li Li Li", "substrate_atoms": 108, "positions_from_the_learned_potential_A": [[3.54, 5.48, 6.58], [3.81, 0.56, 8.55], [1.81, 3.47, 7.38], [4.76, 1.62, 7.85], [2.73, 4.82, 7.7], [2.3, 0.99, 8.4], [1.65, 5.86, 8.49], [1.31, 2.27, 8.27], [3.58, 4.31, 9.06], [1.1, 2.71, 9.83], [3.59, 4.7, 10.59], [4.15, 0.84, 10.5], [4.59, 5.97, 10.87], [0.17, 2.24, 11.02], [2.18, 5.14, 11.22], [4.02, 3.39, 11.45], [1.16, 6.33, 11.44], [1.11, 1.92, 12.28], [1.11, 6.65, 13.02], [1.13, 2.18, 13.87], [4.11, 5.11, 14.02], [2.09, 3.44, 14.19], [0.17, 6.4, 14.31], [4.53, 2.52, 14.42], [1.67, 0.85, 14.59], [3.57, 3.78, 14.74], [1.11, 6.16, 15.6], [3.54, 4.04, 16.34], [1.13, 6.42, 17.19], [1.67, 2.51, 17.34], [4.53, 0.84, 17.51], [2.61, 3.8, 17.63], [4.53, 6.76, 17.74], [1.67, 5.08, 17.92], [1.13, 1.18, 18.06], [3.54, 3.55, 18.92], [1.11, 1.44, 19.66], [3.59, 3.85, 20.5], [1.69, 6.8, 20.76], [4.53, 5.13, 20.83], [0.2, 1.25, 20.97], [2.11, 4.18, 21.07], [4.18, 2.55, 21.25], [1.14, 5.42, 21.37], [1.17, 1.04, 22.25], [1.08, 5.62, 22.99], [1.67, 1.19, 23.75], [4.11, 4.14, 24.32], [3.17, 1.76, 23.85], [0.22, 5.44, 24.33], [0.71, 2.05, 24.75], [3.96, 6.63, 24.55], [4.02, 2.59, 25.0], [1.15, 5.49, 25.63], [1.11, 12.32, 6.58], [1.37, 7.4, 8.55], [4.25, 10.31, 7.38], [2.32, 8.46, 7.85], [0.29, 11.66, 7.7], [4.74, 7.83, 8.4], [4.08, 12.7, 8.49], [3.75, 9.11, 8.27], [1.14, 11.15, 9.06], [3.54, 9.55, 9.83], [1.16, 11.54, 10.59], [1.71, 7.68, 10.5], [2.15, 12.81, 10.87], [2.61, 9.08, 11.02], [4.62, 11.98, 11.22], [1.58, 10.23, 11.45], [3.6, 13.17, 11.44], [3.54, 8.76, 12.28], [3.54, 13.49, 13.02], [3.57, 9.02, 13.87], [1.67, 11.96, 14.02], [4.53, 10.28, 14.19], [2.61, 13.24, 14.31], [2.09, 9.36, 14.42], [4.11, 7.69, 14.59], [1.13, 10.62, 14.74], [3.54, 13.0, 15.6], [1.11, 10.88, 16.34], [3.57, 13.26, 17.19], [4.11, 9.35, 17.34], [2.09, 7.68, 17.51], [0.17, 10.64, 17.63], [2.09, 13.6, 17.74], [4.11, 11.92, 17.92], [3.57, 8.02, 18.06], [1.11, 10.39, 18.92], [3.54, 8.28, 19.66], [1.14, 10.69, 20.49], [4.12, 13.64, 20.82], [2.07, 11.97, 20.83], [2.62, 8.09, 20.96], [4.52, 10.99, 21.01], [1.7, 9.38, 21.26], [3.56, 12.24, 21.37], [3.53, 7.92, 22.31], [3.52, 12.29, 23.01], [3.46, 8.03, 23.9], [1.5, 10.88, 24.25], [4.37, 9.24, 24.52], [2.63, 12.08, 24.31], [1.95, 8.27, 24.51], [1.64, 13.39, 24.5], [1.04, 9.54, 25.13], [3.52, 11.93, 25.63], [3.52, 13.03, 36.62], [3.53, 1.06, 34.24], [3.53, 13.02, 31.81], [3.37, 0.9, 29.59], [3.25, 12.88, 27.16], [1.09, 1.06, 36.62], [1.09, 2.77, 34.24], [1.1, 1.05, 31.81], [0.97, 2.76, 29.46], [0.98, 1.44, 26.59], [3.52, 2.77, 36.62], [3.53, 4.48, 34.24], [3.53, 2.76, 31.81], [3.41, 4.68, 29.39], [3.39, 2.58, 27.53], [1.09, 4.48, 36.62], [1.09, 6.19, 34.24], [1.1, 4.47, 31.81], [1.08, 6.37, 29.5], [0.77, 4.64, 27.21], [3.52, 6.19, 36.62], [3.53, 7.9, 34.24], [3.53, 6.18, 31.81], [3.54, 7.99, 28.99], [2.88, 5.09, 25.47], [1.09, 7.9, 36.62], [1.09, 9.61, 34.24], [1.1, 7.89, 31.81], [1.11, 9.82, 27.97], [1.52, 7.21, 26.3], [3.52, 9.61, 36.62], [3.53, 11.32, 34.24], [3.53, 9.6, 31.81], [3.48, 11.15, 29.48], [3.6, 10.14, 26.29], [1.09, 11.32, 36.62], [1.09, 13.03, 34.24], [1.1, 11.31, 31.81], [0.93, 13.08, 29.14], [0.38, 12.27, 25.38]], "relaxed_positions_A": [[3.54, 5.48, 6.58], [3.81, 0.56, 8.55], [1.81, 3.47, 7.38], [4.76, 1.62, 7.85], [2.73, 4.82, 7.7], [2.3, 0.99, 8.4], [1.65, 5.86, 8.49], [1.31, 2.27, 8.27], [3.58, 4.31, 9.06], [1.1, 2.71, 9.83], [3.59, 4.7, 10.59], [4.15, 0.84, 10.5], [4.59, 5.97, 10.87], [0.17, 2.24, 11.02], [2.18, 5.14, 11.22], [4.02, 3.39, 11.45], [1.16, 6.33, 11.44], [1.11, 1.92, 12.28], [1.11, 6.65, 13.02], [1.13, 2.18, 13.87], [4.11, 5.11, 14.02], [2.09, 3.44, 14.19], [0.17, 6.4, 14.31], [4.53, 2.52, 14.42], [1.67, 0.85, 14.59], [3.57, 3.78, 14.74], [1.11, 6.16, 15.6], [3.54, 4.04, 16.34], [1.13, 6.42, 17.19], [1.67, 2.51, 17.34], [4.53, 0.84, 17.51], [2.61, 3.8, 17.63], [4.53, 6.76, 17.74], [1.67, 5.08, 17.92], [1.13, 1.18, 18.06], [3.54, 3.55, 18.92], [1.11, 1.44, 19.66], [3.58, 3.85, 20.51], [1.69, 6.78, 20.7], [4.53, 5.13, 20.8], [0.2, 1.24, 20.99], [2.1, 4.18, 21.05], [4.17, 2.54, 21.23], [1.13, 5.43, 21.37], [1.15, 1.03, 22.27], [1.08, 5.63, 22.97], [1.63, 1.14, 23.8], [4.14, 4.12, 24.26], [3.11, 1.75, 23.86], [0.24, 5.43, 24.33], [0.65, 1.97, 24.79], [3.98, 6.61, 24.53], [3.97, 2.6, 25.02], [1.18, 5.46, 25.61], [1.11, 12.32, 6.58], [1.37, 7.4, 8.55], [4.25, 10.31, 7.38], [2.32, 8.46, 7.85], [0.29, 11.66, 7.7], [4.74, 7.83, 8.4], [4.08, 12.7, 8.49], [3.75, 9.11, 8.27], [1.14, 11.15, 9.06], [3.54, 9.55, 9.83], [1.16, 11.54, 10.59], [1.71, 7.68, 10.5], [2.15, 12.81, 10.87], [2.61, 9.08, 11.02], [4.62, 11.98, 11.22], [1.58, 10.23, 11.45], [3.6, 13.17, 11.44], [3.54, 8.76, 12.28], [3.54, 13.49, 13.02], [3.57, 9.02, 13.87], [1.67, 11.96, 14.02], [4.53, 10.28, 14.19], [2.61, 13.24, 14.31], [2.09, 9.36, 14.42], [4.11, 7.69, 14.59], [1.13, 10.62, 14.74], [3.54, 13.0, 15.6], [1.11, 10.88, 16.34], [3.57, 13.26, 17.19], [4.11, 9.35, 17.34], [2.09, 7.68, 17.51], [0.17, 10.64, 17.63], [2.09, 13.6, 17.74], [4.11, 11.92, 17.92], [3.57, 8.02, 18.06], [1.11, 10.39, 18.92], [3.54, 8.28, 19.66], [1.13, 10.69, 20.5], [4.12, 13.63, 20.75], [2.08, 11.96, 20.81], [2.62, 8.08, 20.97], [4.51, 11.0, 20.99], [1.68, 9.36, 21.23], [3.56, 12.25, 21.37], [3.52, 7.89, 22.3], [3.54, 12.36, 22.98], [3.47, 8.02, 23.92], [1.65, 10.78, 24.07], [4.41, 9.24, 24.43], [2.65, 12.04, 24.28], [1.97, 8.22, 24.53], [1.6, 13.31, 24.45], [1.07, 9.57, 25.08], [3.54, 11.93, 25.59], [3.46, 13.07, 36.75], [3.46, 1.1, 34.38], [3.47, 13.06, 31.95], [3.37, 0.95, 29.62], [3.13, 12.89, 27.16], [1.02, 1.1, 36.75], [1.03, 2.81, 34.38], [1.03, 1.09, 31.95], [0.98, 2.8, 29.52], [0.9, 1.55, 26.75], [3.46, 2.81, 36.75], [3.46, 4.52, 34.38], [3.47, 2.8, 31.95], [3.41, 4.69, 29.43], [3.36, 2.65, 27.5], [1.02, 4.52, 36.75], [1.03, 6.23, 34.38], [1.03, 4.51, 31.95], [1.06, 6.41, 29.56], [0.77, 4.66, 27.23], [3.46, 6.23, 36.75], [3.46, 7.94, 34.38], [3.47, 6.22, 31.95], [3.52, 8.04, 29.09], [2.94, 5.05, 25.6], [1.02, 7.94, 36.75], [1.03, 9.65, 34.38], [1.03, 7.93, 31.95], [1.12, 9.83, 27.97], [1.53, 7.2, 26.36], [3.46, 9.65, 36.75], [3.46, 11.36, 34.38], [3.47, 9.64, 31.95], [3.48, 11.18, 29.55], [3.64, 10.2, 26.37], [1.02, 11.36, 36.75], [1.03, 13.07, 34.38], [1.03, 11.35, 31.95], [0.91, 13.08, 29.16], [0.41, 12.44, 25.76]], "largest_force_eV_per_A": 0.059}, "notes_on_the_results": {"warnings": ["The slab of SiO₂ carries a field, by which its levels are put 0.15 eV higher at the interface than in its middle. The values are less sure for that.", "Alone, the slab of SiO₂ has states deep in its gap, as a face that isn't fully reconstructed does. Its bare levels, the dipole and the work may therefore be far from a real surface's, and so may the line-up where the crystals hardly bond.", "The joined cell has rearranged, moving an atom of O in SiO₂ by 1.3 Å and an atom of Li in Li by 1.9 Å, and another search could end elsewhere.", "The crystals have begun to react or mix, and the values include that. These atoms have lost at least half of their shortest bonds to their own crystal, and are bonded to the other: 1 Li of Li (from Li to O).", "Alone, the slab of SiO₂ has rearranged, moving an atom of O by 1.9 Å. Its bare levels are that slab's, and the work is measured against it.", "The method joins the film to the table's slab again only where under 0.5 J/m² of work is left, so this joined cell is the search's own, and may not be the lowest. A lower one would have a higher work, and could have another line-up and dipole.", "The comparison with measurements had each search's own bare slabs and joined cell, so it doesn't test a work that is found this way."]}, "run_times": ["structure search with the learned potential PET-MAD and D3 (148 atoms): 599 s on 16 vCPUs (AMD EPYC).", "r²SCAN+rVV10 potentials and edges of a bulk crystal in our DFT code (9 atoms): 8 s on 16 vCPUs (AMD EPYC).", "HSE06 band edges of a bulk crystal in our DFT code (9 atoms): 16 s on 16 vCPUs (AMD EPYC).", "r²SCAN+rVV10 relaxation of a slab in our DFT code, 2 runs (108 to 148 atoms): 253 to 379 s each on 16 vCPUs (AMD EPYC, Intel Xeon).", "r²SCAN+rVV10 single point of a slab in our DFT code, 2 runs (108 to 148 atoms): 161 to 183 s each on 16 vCPUs (Intel Xeon).", "r²SCAN+rVV10 relaxation of a slab in our DFT code (40 atoms): 101 s on 16 vCPUs (Intel Xeon).", "r²SCAN+rVV10 single point of a slab in our DFT code (40 atoms): 38 s on 16 vCPUs (Intel Xeon).", "r²SCAN+rVV10 single point of the table's slab in our DFT code (108 atoms): 188 s on 16 vCPUs (Intel Xeon).", "HSE06 band edges of SiO₂, at listed points and over the zone, in our DFT code (9 atoms): 8 s on 16 vCPUs (AMD EPYC)."]}